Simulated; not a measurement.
{"material": "P-4m2 AlInAs₂(001) [zincblende (100)] on Fm-3m SrO(100)", "family": "junctions of semiconductors and insulators", "design": {"substrate": "SrO", "film": "AlInAs2", "fit": 1}, "method": "One abrupt interface between two stoichiometric slabs in vacuum, at 0 K, with the film strained to the substrate. Indices are on the axes of each space group's standard setting. Each crystal was relaxed beforehand in r²SCAN+rVV10 in VASP. The learned potential PET-MAD ranked its faces and endings, and with D3 chose the arrangement, and but for magnetic metals and some other magnets set the film's thinning and inner displacements and each slab's far face, which DFT holds as they are. r²SCAN+rVV10 in our DFT code (PAW, 480 eV, dipole correction) relaxed up to 6 Å on each side of the interface, and the same atoms of each slab alone, for up to three pairs of endings. The values are those of the pair with the highest work of separation less the cost of its two cuts, which is the potential's less what the bare slabs gain in DFT. Band edges are those of the unstrained bulk crystals in HSE06, plus any spin–orbit shift from r²SCAN in VASP, lined up by the atoms' potentials in each slab's middle, and followed to the interface along any field there.", "check_against_measurements": {"summary": "The valence offsets were compared with published measurements on 103 pairs, whatever face was measured, and the conduction offsets on 40, many of them derived from measured gaps. They were 0.91 and 0.93 eV off (root mean square). Half of the valence offsets were within 0.38 eV, but 19 missed by over 1 eV, and the worst by 3.9 eV. Sorted afterwards, those with a face that is said to be made neutral by a partly filled plane, or with a warning of a field, did no better than predicting no change, and those with a gap of over 6 eV were about 1.2 eV off. The work and the dipole are unchecked. About a fifth of the library was added after this comparison: most of its magnets, ordered alloys and semimetals, every crystal of over 24 atoms, and those with Pr, Nd or a noble gas.", "properties": {"valence offset": {"bar": "missed, with a mean error in a change of 0.92 eV, against a bar of 0.35 and 1.76 for predicting no change", "least_change_taken_as_resolved": "0.95 eV"}, "conduction offset": {"bar": "missed, with a mean error in a change of 0.70 eV, against a bar of 0.35 and 1.42 for predicting no change", "least_change_taken_as_resolved": "0.95 eV"}}}, "warnings": ["Under this face, AlInAs₂'s ordered cell has planes with unlike shares of In and Al, where a random alloy's are alike. So its bare levels and the values belong to this ordering and ending, and needn't be the alloy's.", "AlInAs₂ is a small ordered cell, which stands for a crystal whose mixed atoms are usually disordered. Its gap and band edges may differ from a random one's by a few tenths of an eV.", "Nothing tests how far the two crystals would react in time, or whether this interface could be grown. Other faces, endings or oxygen contents can give very different values."], "caution": "Some of these results are doubtful; see the notes after them.", "substrate": {"formula": "SrO", "space_group": "Fm-3m", "lattice_lengths_A": [5.149, 5.149, 5.149], "face": "(100)", "cells_in_the_ending": 1, "outer_planes_before_relaxing": "SrO, SrO at 2.6 Å", "on_the_relaxed_bare_face": "each element's outermost atom lies at a depth of 0.0 Å for Sr and 0.1 Å for O", "hse06_gap_eV": 4.77, "r2scan_rvv10_gap_without_spin_orbit_coupling_eV": 3.75, "spin_orbit_coupling_included": true, "bare_ionisation_energy_eV": 4.81, "bare_electron_affinity_eV": 0.04}, "film": {"formula": "AlInAs2", "space_group": "P-4m2", "lattice_lengths_A": [4.14, 4.14, 5.898], "face": "(001)", "cells_in_the_ending": 2, "outer_planes_before_relaxing": "In, As₂ at 1.6 Å, Al₂ at 2.9 Å", "on_the_relaxed_bare_face": "each element's outermost atom lies at a depth of 0.0 Å for In, 0.3 Å for As and 1.8 Å for Al", "note": "The lattice lengths are the unstrained crystal's, and the bare levels the strained film's.", "hse06_gap_eV": 1.4, "r2scan_rvv10_gap_without_spin_orbit_coupling_eV": 1.22, "spin_orbit_coupling_included": true, "bare_ionisation_energy_eV": 4.81, "bare_electron_affinity_eV": 3.41}, "fit": "4 cells of AlInAs₂(001) on 5 of SrO(100), with [010] along [01-3], in 66.3 Å² and 134 atoms; the film is strained by −1.7% and −1.7% in the plane and +1.8% along its normal", "values": {"valence_offset_eV": 2.36, "conduction_offset_eV": -1.02, "work_of_separation_J_per_m2": 0.82, "shortest_distance_across_A": 2.19, "interface_dipole_eV": 2.35, "alignment": "straddling (type I), with the lower conduction edge in AlInAs₂ and the higher valence edge in AlInAs₂"}, "standard_errors": {}, "definitions": {"valence_offset_eV": "The film's valence edge less the substrate's.", "conduction_offset_eV": "The film's conduction edge less the substrate's.", "work_of_separation_J_per_m2": "The energy to part the interface into two relaxed slabs, with the film still strained.", "shortest_distance_across_A": "The shortest distance between an atom of the substrate and one of the film.", "interface_dipole_eV": "How far joining raises the film's levels against the substrate's, from where a common vacuum level puts them."}, "search": ["the learned potential PET-MAD, with D3's dispersion, relaxed 32 placings, and has a work of separation of 0.80 J/m² for this one", "SrO ends, before relaxing and in one cell of its face, in SrO, SrO at 2.6 Å", "AlInAs₂(001) is made neutral by a partly filled outer plane, and ends, before relaxing and in 2 cells of its face, in In, As₂ at 1.6 Å, Al₂ at 2.9 Å", "AlInAs₂'s indices are on its ordered cell's axes, and its (001) is the (100) face of its parent zincblende"], "other_endings": [], "bonding": "shortest distance across 2.19 Å (In–O, the film's atom first); contacts within 1.17 times their covalent radii and 0.7 Å of both atoms' shortest: In–O 3.0 per nm² at 2.19 Å, As–Sr 6.0 per nm² at 3.20–3.56 Å", "structure": {"cell_A": [[3.641, 7.282, 0.0], [-7.282, 3.641, 0.0], [0.0, 0.0, 53.76]], "symbols": "Sr O Sr O Sr O Sr O Sr O Sr O Sr O Sr O Sr O Sr O Sr O Sr O Sr O Sr O Sr O Sr O Sr O Sr O Sr O Sr O Sr O Sr O Sr O Sr O Sr O Sr O Sr O Sr O Sr O Sr O Sr O Sr O Sr O Sr O Sr O In As As Al Al As As In In As As Al Al As As In In As As Al Al As As In In As As Al Al As As In In As As Al Al As As In In As As Al Al As As In In As As Al Al As As In In As As Al Al As As In", "substrate_atoms": 70, "positions_from_the_learned_potential_A": [[-3.64, 3.64, 7.01], [-1.82, 5.46, 7.08], [-1.82, 5.46, 9.56], [-3.64, 3.64, 9.57], [-3.64, 3.64, 12.15], [-1.82, 5.46, 12.15], [-1.82, 5.46, 14.72], [-3.64, 3.64, 14.72], [-3.64, 3.64, 17.29], [-1.82, 5.46, 17.29], [-1.82, 5.47, 19.9], [-3.64, 3.64, 19.91], [-3.64, 3.64, 22.52], [-1.82, 5.42, 22.73], [-3.64, 7.28, 7.01], [-1.82, 9.1, 7.08], [-1.82, 9.1, 9.56], [-3.64, 7.28, 9.57], [-3.64, 7.28, 12.15], [-1.82, 9.1, 12.15], [-1.82, 9.1, 14.72], [-3.64, 7.28, 14.72], [-3.64, 7.28, 17.29], [-1.82, 9.1, 17.29], [-1.82, 9.09, 19.9], [-3.58, 7.28, 19.92], [-3.78, 7.26, 22.56], [-1.81, 9.13, 22.73], [3.64, 7.28, 7.01], [-5.46, 5.46, 7.08], [-5.46, 5.46, 9.56], [-0.0, 0.0, 9.57], [0.0, 0.0, 12.15], [-5.46, 5.46, 12.15], [-5.46, 5.46, 14.72], [0.0, 0.0, 14.72], [0.0, 0.0, 17.29], [-5.46, 5.46, 17.29], [-5.44, 5.45, 19.82], [-3.61, 10.89, 19.87], [-0.07, 0.11, 22.4], [-5.47, 5.47, 22.19], [-0.0, 3.64, 7.01], [1.82, 5.46, 7.08], [1.82, 5.46, 9.56], [-0.0, 3.64, 9.57], [-0.0, 3.64, 12.15], [1.82, 5.46, 12.15], [1.82, 5.46, 14.72], [-0.0, 3.64, 14.72], [-0.0, 3.64, 17.29], [1.82, 5.46, 17.29], [1.82, 5.46, 19.87], [-0.02, 3.67, 19.88], [0.08, 3.53, 22.4], [1.83, 5.46, 22.28], [-0.0, 7.28, 7.01], [-1.82, 1.82, 7.08], [-1.82, 1.82, 9.56], [-0.0, 7.28, 9.57], [-0.0, 7.28, 12.15], [-1.82, 1.82, 12.15], [-1.82, 1.82, 14.72], [-0.0, 7.28, 14.72], [-0.0, 7.28, 17.29], [-1.82, 1.82, 17.29], [-1.84, 1.83, 19.82], [-0.06, 7.28, 19.92], [0.15, 7.3, 22.58], [-1.81, 1.81, 22.19], [-4.56, 6.33, 46.75], [0.53, 3.8, 46.51], [-2.35, 5.24, 46.51], [-3.64, 3.6, 45.06], [-0.0, 1.79, 45.06], [-1.83, 2.68, 43.66], [0.01, 6.35, 43.66], [-4.56, 6.34, 42.04], [-0.92, 4.52, 42.04], [0.9, 3.61, 40.41], [-2.74, 5.43, 40.41], [-3.65, 3.61, 39.03], [-0.01, 1.78, 39.03], [-1.83, 2.7, 37.66], [-0.01, 6.34, 37.66], [-4.56, 6.34, 36.03], [-0.92, 4.52, 36.03], [0.9, 3.61, 34.4], [-2.74, 5.43, 34.4], [-3.65, 3.61, 33.03], [-0.01, 1.78, 33.03], [-1.83, 2.7, 31.66], [-0.01, 6.34, 31.66], [-4.56, 6.34, 30.03], [-0.92, 4.52, 30.03], [0.87, 3.58, 28.35], [-2.73, 5.39, 28.45], [-3.66, 3.62, 27.03], [-0.02, 1.79, 26.87], [-2.03, 2.58, 25.46], [0.15, 6.8, 25.71], [-1.49, 5.05, 24.86], [0.9, 8.15, 46.75], [-1.29, 9.26, 46.51], [3.11, 7.06, 46.51], [1.82, 5.42, 45.06], [-1.82, 7.25, 45.06], [-3.65, 8.14, 43.66], [-5.46, 4.53, 43.66], [0.9, 8.16, 42.04], [-2.74, 9.98, 42.04], [-0.92, 9.07, 40.41], [2.72, 7.25, 40.41], [1.81, 5.43, 39.03], [-1.83, 7.25, 39.03], [-3.65, 8.16, 37.66], [-5.47, 4.52, 37.66], [0.9, 8.16, 36.03], [-2.74, 9.98, 36.03], [-0.92, 9.07, 34.4], [2.72, 7.25, 34.4], [1.81, 5.43, 33.03], [-1.83, 7.25, 33.03], [-3.65, 8.16, 31.66], [-5.47, 4.52, 31.66], [0.9, 8.16, 30.03], [-2.74, 9.98, 30.03], [-0.91, 9.12, 28.45], [2.75, 7.27, 28.35], [1.82, 5.42, 27.02], [-1.81, 7.25, 27.18], [-3.77, 7.7, 25.7], [-5.29, 4.66, 25.46], [-2.17, 9.48, 24.86]], "relaxed_positions_A": [[-3.64, 3.64, 7.01], [-1.82, 5.46, 7.08], [-1.82, 5.46, 9.56], [-3.64, 3.64, 9.57], [-3.64, 3.64, 12.15], [-1.82, 5.46, 12.15], [-1.82, 5.46, 14.72], [-3.64, 3.64, 14.72], [-3.64, 3.64, 17.29], [-1.82, 5.46, 17.29], [-1.82, 5.47, 19.9], [-3.64, 3.64, 19.9], [-3.64, 3.64, 22.5], [-1.83, 5.43, 22.69], [-3.64, 7.28, 7.01], [-1.82, 9.1, 7.08], [-1.82, 9.1, 9.56], [-3.64, 7.28, 9.57], [-3.64, 7.28, 12.15], [-1.82, 9.1, 12.15], [-1.82, 9.1, 14.72], [-3.64, 7.28, 14.72], [-3.64, 7.28, 17.29], [-1.82, 9.1, 17.29], [-1.82, 9.09, 19.9], [-3.59, 7.29, 19.91], [-3.78, 7.27, 22.54], [-1.81, 9.13, 22.69], [3.64, 7.28, 7.01], [-5.46, 5.46, 7.08], [-5.46, 5.46, 9.56], [-0.0, 0.0, 9.57], [0.0, 0.0, 12.15], [-5.46, 5.46, 12.15], [-5.46, 5.46, 14.72], [0.0, 0.0, 14.72], [0.0, 0.0, 17.29], [-5.46, 5.46, 17.29], [-5.44, 5.45, 19.82], [-3.62, 10.89, 19.87], [-0.06, 0.11, 22.41], [-5.47, 5.47, 22.18], [-0.0, 3.64, 7.01], [1.82, 5.46, 7.08], [1.82, 5.46, 9.56], [-0.0, 3.64, 9.57], [0.0, 3.64, 12.15], [1.82, 5.46, 12.15], [1.82, 5.46, 14.72], [0.0, 3.64, 14.72], [0.0, 3.64, 17.29], [1.82, 5.46, 17.29], [1.82, 5.46, 19.86], [-0.02, 3.67, 19.88], [0.07, 3.54, 22.41], [1.82, 5.46, 22.27], [-0.0, 7.28, 7.01], [-1.82, 1.82, 7.08], [-1.82, 1.82, 9.56], [-0.0, 7.28, 9.57], [0.0, 7.28, 12.15], [-1.82, 1.82, 12.15], [-1.82, 1.82, 14.72], [0.0, 7.28, 14.72], [0.0, 7.28, 17.29], [-1.82, 1.82, 17.29], [-1.84, 1.83, 19.82], [-0.05, 7.28, 19.91], [0.14, 7.29, 22.55], [-1.8, 1.81, 22.18], [-4.56, 6.33, 46.78], [0.53, 3.8, 46.54], [-2.35, 5.24, 46.54], [-3.64, 3.61, 45.1], [-0.0, 1.79, 45.1], [-1.83, 2.69, 43.69], [0.01, 6.36, 43.7], [-4.55, 6.34, 42.07], [-0.91, 4.52, 42.07], [0.9, 3.61, 40.44], [-2.74, 5.43, 40.44], [-3.64, 3.61, 39.07], [-0.0, 1.79, 39.07], [-1.82, 2.7, 37.7], [-0.0, 6.34, 37.7], [-4.55, 6.34, 36.07], [-0.91, 4.52, 36.07], [0.9, 3.61, 34.44], [-2.74, 5.43, 34.44], [-3.64, 3.61, 33.06], [-0.0, 1.79, 33.06], [-1.82, 2.7, 31.69], [-0.0, 6.34, 31.69], [-4.55, 6.34, 30.06], [-0.91, 4.52, 30.06], [0.88, 3.59, 28.38], [-2.74, 5.4, 28.49], [-3.65, 3.62, 27.06], [-0.02, 1.79, 26.89], [-2.03, 2.59, 25.47], [0.13, 6.8, 25.71], [-1.58, 5.1, 24.84], [0.9, 8.15, 46.78], [-1.29, 9.26, 46.54], [3.11, 7.06, 46.54], [1.82, 5.43, 45.1], [-1.82, 7.25, 45.1], [-3.65, 8.15, 43.69], [-5.45, 4.54, 43.7], [0.91, 8.16, 42.07], [-2.73, 9.98, 42.07], [-0.92, 9.07, 40.44], [2.73, 7.25, 40.44], [1.82, 5.43, 39.07], [-1.82, 7.25, 39.07], [-3.64, 8.16, 37.7], [-5.47, 4.52, 37.7], [0.91, 8.16, 36.07], [-2.73, 9.98, 36.07], [-0.92, 9.07, 34.44], [2.73, 7.25, 34.44], [1.82, 5.43, 33.06], [-1.82, 7.25, 33.06], [-3.64, 8.16, 31.69], [-5.47, 4.52, 31.69], [0.91, 8.16, 30.06], [-2.73, 9.98, 30.06], [-0.91, 9.12, 28.49], [2.75, 7.27, 28.38], [1.82, 5.42, 27.03], [-1.81, 7.25, 27.21], [-3.75, 7.7, 25.71], [-5.29, 4.65, 25.48], [-2.09, 9.44, 24.84]], "largest_force_eV_per_A": 0.055}, "notes_on_the_results": {"known_limit": "Our DFT code often warns that a k-mesh, which is shifted off Γ, lacks the crystal's symmetry. For 107 bulk crystals with that warning, the HSE06 gaps were within 0.1 eV of VASP's. Its effect on the slabs is untested. ", "warnings": ["AlInAs₂'s bare levels, and so the dipole, are those of its partly filled plane, and may be far from a real surface's. So may the line-up, where the crystals hardly bond."]}, "run_times": ["structure search with the learned potential PET-MAD and D3 (134 atoms): 141 s on 16 vCPUs (Intel Xeon).", "r²SCAN+rVV10 potentials and edges of a bulk crystal in our DFT code, 2 runs (2 to 4 atoms): 4 to 6 s each on 16 vCPUs (AMD EPYC, Intel Xeon).", "HSE06 band edges of a bulk crystal in our DFT code, 2 runs (2 to 4 atoms): 6 to 7 s each on 16 vCPUs (AMD EPYC, Intel Xeon).", "r²SCAN+rVV10 relaxation of a slab in our DFT code, 3 runs (64 to 134 atoms): 30 to 180 s each on 16 vCPUs (AMD EPYC, Intel Xeon).", "r²SCAN+rVV10 single point of a slab in our DFT code, 3 runs (64 to 134 atoms): 36 to 727 s each on 16 vCPUs (AMD EPYC, Intel Xeon)."]}